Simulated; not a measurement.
{"series": "Local modes of Al_Y–F_O in bixbyite Y₂O₃, by charge", "what_changes": "the charge", "about": "These values are gathered from the members' own records, and the series may have further members that aren't given here. A pair of members is compared in the methods that have both. The methods disagree on it if two put it in opposite orders, each by more than any stated margin, and it's otherwise too close to tell if one is within that margin. Signs are counted likewise. A percentage is null where the mean size is within the margin. Agreement between methods doesn't show that they're right.", "quantities": [{"quantity": "the harmonic wavenumber of the highest local vibrational mode of the defect's light atoms and their neighbours, in cm⁻¹", "methods_and_checks": ["Plane-wave PAW DFT in VASP, by finite displacements, in cells of 64 to 224 sites. Each method relaxes the defect itself, on one fixed lattice. A mode counts as local only outside the host's phonon bands, so a defect with none may still vibrate faster than one whose mode lies in a gap between them. Another method's value is for the mode that is highest in r²SCAN, though it may not be that method's own highest. It's r²SCAN's value times their ratio, which may be from a smaller cell or fewer k-points. A small v is a vacancy. For modes of heavier atoms, r²SCAN passed a check against 45 measured lines in semiconductors, with none in an oxide. It found no mode for one. Its harmonic values of the rest were 2.0% off on average and 9% at worst, and its changes between defects in one host were 8% off, with the right sign in 269 of the 270 that were over 3%. HSE06 was about 2% off, and PBEsol and RPBE 3 to 4% too low."], "members": [{"member": "-1", "note": "In r²SCAN it lies 6% above the host's phonon bands. The light atom with the largest share is Al (21%), which is nearest to O at 1.82 Å and O at 1.83 Å. Its form may be metastable in r²SCAN.", "r²SCAN": 659.0, "HSE06": 653.0, "PBEsol": 626.0, "RPBE": 645.0}, {"member": "0", "note": "In r²SCAN it lies 6% above the host's phonon bands, but so near them that the longest longitudinal optical waves, which the cell lacks, may reach it. The light atom with the largest share is Al (18%), which is nearest to O at 1.83 Å and O at 1.84 Å.", "r²SCAN": 653.0, "HSE06": 648.0, "PBEsol": 621.0, "RPBE": 639.0}, {"member": "+1", "note": "In r²SCAN it lies 6% above the host's phonon bands, but so near them that the longest longitudinal optical waves, which the cell lacks, may reach it. The light atom with the largest share is Al (19%), which is nearest to O at 1.83 Å and O at 1.85 Å.", "r²SCAN": 654.0, "HSE06": 649.0, "PBEsol": 623.0, "RPBE": 641.0}], "agreement": {"margin": 10.0, "all methods": {"on_each_member's_sign": {"agree": 3, "disagree": 0}, "on_each_pair's_order": {"agree": 0, "disagree": 0, "too_close_to_tell": 3}}, "HSE06 against r²SCAN": {"on_each_member's_sign": {"agree": 3, "disagree": 0}, "on_each_pair's_order": {"agree": 0, "disagree": 0, "too_close_to_tell": 3}, "mean_difference": -5.33, "mean_absolute_difference_as_percent_of_the_mean_size": 0.8, "mean_absolute_difference_in_changes_between_members_as_percent_of_their_mean_size": null}, "PBEsol against r²SCAN": {"on_each_member's_sign": {"agree": 3, "disagree": 0}, "on_each_pair's_order": {"agree": 0, "disagree": 0, "too_close_to_tell": 3}, "mean_difference": -32.0, "mean_absolute_difference_as_percent_of_the_mean_size": 4.9, "mean_absolute_difference_in_changes_between_members_as_percent_of_their_mean_size": null}, "RPBE against r²SCAN": {"on_each_member's_sign": {"agree": 3, "disagree": 0}, "on_each_pair's_order": {"agree": 0, "disagree": 0, "too_close_to_tell": 3}, "mean_difference": -13.7, "mean_absolute_difference_as_percent_of_the_mean_size": 2.1, "mean_absolute_difference_in_changes_between_members_as_percent_of_their_mean_size": null}}}]}